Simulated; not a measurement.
{"formula": "ZnPtTeO6", "space_group": "P4_2nm", "property": "infrared spectrum", "method": {"name": "r²SCAN, from the harmonic vibrations at Γ and the Born charges", "program": "dft", "known_error": "In our tests of r²SCAN on 200 measured infrared and Raman lines of 41 crystals, half of the frequencies were within 1.6% and nine in ten within 7%, soft ones worst, but no intensity was compared with a measurement."}, "notes": ["By symmetry, the optical modes are 3B1 + 9B2, seen in Raman spectra alone; 8A1 + 14E, seen in both Raman and infrared spectra; and 3A2, seen in neither.", "Only a few kinds of bond are examined in naming a mode's motion, so it may also stretch others.", "The lines are at their harmonic, transverse frequencies. Stability away from Γ wasn't calculated. Intensities are areas, averaged over directions and for a mole of the formula as it's written. A relative one has the largest as 100, and is null where symmetry forbids the line. Brackets give the direction of the field that is absorbed. Only the main shares of the kinetic energy are given.", "The values leave out spin–orbit coupling.", "The remaining notes are on the crystal's structure and ground state.", "The gap of an oxide of Zn, Cd, In or tetravalent Sn in r²SCAN is often half the real one."], "caution": "Some of these results are doubtful; see the notes after them.", "values": {"infrared_active_lines": 22, "strongest_line_cm-1": 517, "its_intensity_km_per_mol": 1933, "total_intensity_km_per_mol": 6410, "highest_polar_longitudinal_frequency_cm-1": 774, "lines": [{"frequency_cm-1": 83, "symmetry": "B1", "relative_intensity": null, "raman_active": true, "kinetic_energy": "O 100%"}, {"frequency_cm-1": 107, "symmetry": "E (⊥ c)", "relative_intensity": 0, "raman_active": true, "kinetic_energy": "Te 44%, Pt 29%"}, {"frequency_cm-1": 119, "symmetry": "E (⊥ c)", "relative_intensity": 0, "raman_active": true, "kinetic_energy": "Zn 62%, Pt 30%"}, {"frequency_cm-1": 168, "symmetry": "B2", "relative_intensity": null, "raman_active": true, "kinetic_energy": "Pt 54%, Zn 24%, Te 15%"}, {"frequency_cm-1": 171, "symmetry": "A2", "relative_intensity": null, "raman_active": false, "kinetic_energy": "O 100%"}, {"frequency_cm-1": 177, "symmetry": "E (⊥ c)", "relative_intensity": 8, "raman_active": true, "kinetic_energy": "Zn 75%"}, {"frequency_cm-1": 220, "symmetry": "E (⊥ c)", "relative_intensity": 4, "raman_active": true, "kinetic_energy": "O 52%, Pt 25%, Te 17%"}, {"frequency_cm-1": 225, "symmetry": "B2", "relative_intensity": null, "raman_active": true, "kinetic_energy": "Pt 36%, Zn 30%, Te 23%"}, {"frequency_cm-1": 244, "symmetry": "E (⊥ c)", "relative_intensity": 0, "raman_active": true, "kinetic_energy": "Te 36%, O 34%, Pt 22%"}, {"frequency_cm-1": 251, "symmetry": "A1 (∥ c)", "relative_intensity": 5, "raman_active": true, "kinetic_energy": "Zn 76%, Pt 23%"}, {"frequency_cm-1": 255, "symmetry": "A2", "relative_intensity": null, "raman_active": false, "kinetic_energy": "O 100%"}, {"frequency_cm-1": 258, "symmetry": "E (⊥ c)", "relative_intensity": 3, "raman_active": true, "kinetic_energy": "O 46%, Te 26%, Zn 15%"}, {"frequency_cm-1": 263, "symmetry": "B2", "relative_intensity": null, "raman_active": true, "kinetic_energy": "Te 45%, Zn 39%, O 16%"}, {"frequency_cm-1": 276, "symmetry": "E (⊥ c)", "relative_intensity": 3, "raman_active": true, "kinetic_energy": "O 78%"}, {"frequency_cm-1": 285, "symmetry": "B1", "relative_intensity": null, "raman_active": true, "kinetic_energy": "O 100%"}, {"frequency_cm-1": 298, "symmetry": "A1 (∥ c)", "relative_intensity": 0, "raman_active": true, "kinetic_energy": "Te 61%, Pt 27%"}, {"frequency_cm-1": 305, "symmetry": "E (⊥ c)", "relative_intensity": 29, "raman_active": true, "kinetic_energy": "O 68%, Te 18%"}, {"frequency_cm-1": 342, "symmetry": "B1", "relative_intensity": null, "raman_active": true, "kinetic_energy": "O 100%"}, {"frequency_cm-1": 344, "symmetry": "A2", "relative_intensity": null, "raman_active": false, "kinetic_energy": "O 100%"}, {"frequency_cm-1": 471, "symmetry": "E (⊥ c)", "relative_intensity": 0, "raman_active": true, "kinetic_energy": "O 96%"}, {"frequency_cm-1": 517, "symmetry": "A1 (∥ c)", "relative_intensity": 100, "raman_active": true, "kinetic_energy": "O 80%", "motion": "stretches Pt–O and Te–O"}, {"frequency_cm-1": 528, "symmetry": "E (⊥ c)", "relative_intensity": 6, "raman_active": true, "kinetic_energy": "O 94%"}, {"frequency_cm-1": 538, "symmetry": "B2", "relative_intensity": null, "raman_active": true, "kinetic_energy": "O 94%"}, {"frequency_cm-1": 546, "symmetry": "E (⊥ c)", "relative_intensity": 0, "raman_active": true, "kinetic_energy": "O 94%", "motion": "stretches Te–O and Pt–O"}, {"frequency_cm-1": 556, "symmetry": "A1 (∥ c)", "relative_intensity": 0, "raman_active": true, "kinetic_energy": "O 99%"}, {"frequency_cm-1": 571, "symmetry": "E (⊥ c)", "relative_intensity": 98, "raman_active": true, "kinetic_energy": "O 95%", "motion": "stretches Pt–O and Te–O"}, {"frequency_cm-1": 578, "symmetry": "A1 (∥ c)", "relative_intensity": 0, "raman_active": true, "kinetic_energy": "O 98%"}, {"frequency_cm-1": 585, "symmetry": "B2", "relative_intensity": null, "raman_active": true, "kinetic_energy": "O 89%"}, {"frequency_cm-1": 614, "symmetry": "B2", "relative_intensity": null, "raman_active": true, "kinetic_energy": "O 91%"}, {"frequency_cm-1": 626, "symmetry": "E (⊥ c)", "relative_intensity": 38, "raman_active": true, "kinetic_energy": "O 93%"}, {"frequency_cm-1": 646, "symmetry": "E (⊥ c)", "relative_intensity": 31, "raman_active": true, "kinetic_energy": "O 96%", "motion": "stretches Pt–O and Te–O"}, {"frequency_cm-1": 665, "symmetry": "A1 (∥ c)", "relative_intensity": 4, "raman_active": true, "kinetic_energy": "O 100%", "motion": "stretches Pt–O and Te–O"}, {"frequency_cm-1": 677, "symmetry": "B2", "relative_intensity": null, "raman_active": true, "kinetic_energy": "O 95%", "motion": "stretches Te–O and Pt–O"}, {"frequency_cm-1": 713, "symmetry": "A1 (∥ c)", "relative_intensity": 0, "raman_active": true, "kinetic_energy": "O 99%"}, {"frequency_cm-1": 722, "symmetry": "B2", "relative_intensity": null, "raman_active": true, "kinetic_energy": "O 99%"}, {"frequency_cm-1": 771, "symmetry": "B2", "relative_intensity": null, "raman_active": true, "kinetic_energy": "O 98%", "motion": "stretches Pt–O and Te–O"}, {"frequency_cm-1": 772, "symmetry": "A1 (∥ c)", "relative_intensity": 1, "raman_active": true, "kinetic_energy": "O 98%", "motion": "stretches Pt–O and Te–O"}]}, "structure": {"cell": {"a": 4.613, "c": 9.292}, "sites": [["Zn", "2a", 0, 0, 0], ["Pt", "2a", 0, 0, 0.3327], ["Te", "2a", 0, 0, 0.6683], ["O", "4c", 0.1882, 0.1882, 0.5041], ["O", "4c", 0.1928, 0.1928, 0.8275], ["O", "4c", 0.2003, 0.2003, 0.1671]], "relaxed_in": "r²SCAN", "starting_structure": "a guess, made by putting other elements into another crystal's structure, and relaxing or resizing it with learned potentials"}, "ground_state": {"method": "r²SCAN", "program": "dft", "energy_above_hull_meV_per_atom": 0, "magnetic_order": "none"}, "notes_on_the_results": {"notes": ["The second strongest line, at 571 cm⁻¹, is 98% as strong as the strongest, so a small error could make them change places.", "The Born charges, as means over directions and each element's atoms, are 2.61 for Zn, 3.10 for Pt, 5.71 for Te and −1.90 for O. A line's dipole needn't follow from the mean Born charges, since their principal values run from 2.00 to 3.85 for Pt and from −3.73 to −0.97 for O.", "The remaining notes are on the crystal's structure and ground state.", "Learned potentials relaxed some other structures of this formula and put them higher, and DFT didn't calculate them, so one may still be lower."]}, "run_times": {"this_property": ["r²SCAN DFPT Γ-point phonons, permittivity and Born charges with their ground state (18 atoms, 128 k-points, further k-points of its own for the field's response): 2.5 min on 16 vCPUs (Intel Xeon)."]}}